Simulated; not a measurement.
{"material": "amorphous Si₆₀Y₂₄Al₁₆ oxide", "family": "silicate, aluminate and oxynitride glasses", "design": {"Al": 16, "Mg": 0, "Sr": 0, "La": 0, "Y": 24, "Sc": 0, "Ta": 0, "Ti": 0, "nitrogen": 0}, "nominal_atomic_percent": {"Si": 21.43, "Y": 8.57, "Al": 5.71, "O": 64.29}, "method": "One small cell of this glass, which a learned potential quenched from the melt. r²SCAN in the DFT code relaxed the atoms without spin, in a cell whose volume the potential had set, and HSE06 was run on the result. A gap lies between a cell's highest filled and lowest empty levels at Γ, so tail and defect states count. The formation energy is from the elements' crystals and O₂ and N₂ molecules, with no correction. The quench is many orders of magnitude faster than any real melt's, and the glass has no hydrogen or pores, so a deposited film may be denser or lighter. This composition may crystallise or unmix when it is really melted.", "check_against_measurements": "None of these values has been checked against measurements.", "atoms_in_the_cell": {"Al": 5, "O": 52, "Si": 17, "Y": 7}, "shows_crystalline_order": false, "formation_energy_ev_per_atom": -3.135, "r2scan_gap_ev": 4.926, "hse06_gap_ev": 6.013, "relaxation": {"converged": true, "steps": 7, "energy_change_ev": -0.091, "largest_force_left_ev_per_angstrom": 0.037}, "structure_from_the_learned_potential": {"cubic_cell_side_angstrom": 10.422, "positions_angstrom": {"Al": [[2.21, 2.527, 1.187], [5.239, 7.482, 1.496], [2.485, 6.839, 10.372], [6.611, 4.815, 1.179], [0.104, 3.301, 9.676]], "O": [[3.944, 0.942, 7.082], [7.195, 7.615, 7.987], [0.555, 10.383, 8.497], [6.472, 7.787, 0.128], [3.918, 7.722, 0.385], [9.06, 1.081, 7.15], [4.772, 4.204, 8.56], [1.285, 4.999, 6.341], [2.611, 9.139, 4.341], [1.818, 6.418, 1.476], [6.86, 5.142, 9.892], [10.228, 4.047, 8.118], [10.125, 4.48, 0.449], [8.926, 8.035, 1.928], [0.93, 1.476, 1.688], [5.918, 0.701, 0.076], [1.694, 7.451, 6.184], [3.641, 5.255, 6.52], [4.985, 9.476, 5.436], [6.99, 5.046, 7.217], [9.198, 2.831, 2.291], [6.839, 3.515, 4.343], [0.717, 10.042, 5.97], [6.169, 10.283, 7.729], [1.553, 7.917, 9.238], [9.126, 6.75, 9.479], [4.357, 3.344, 4.288], [2.527, 5.571, 9.063], [5.504, 5.843, 2.105], [9.149, 6.588, 6.486], [6.963, 6.675, 5.201], [9.478, 1.944, 10.202], [6.047, 1.43, 5.488], [8.461, 9.185, 9.937], [1.106, 2.123, 6.952], [4.579, 6.969, 8.236], [2.221, 3.926, 2.138], [4.923, 8.397, 2.969], [8.938, 0.249, 1.63], [7.002, 2.805, 8.349], [2.913, 10.148, 9.548], [0.006, 5.214, 2.965], [9.711, 3.464, 5.543], [0.104, 8.127, 4.241], [2.329, 5.623, 4.053], [1.758, 2.761, 9.871], [6.179, 3.159, 1.04], [3.83, 1.933, 0.85], [5.627, 1.406, 2.833], [3.969, 7.061, 5.026], [8.075, 5.199, 2.094], [0.493, 9.431, 0.509]], "Si": [[1.249, 8.732, 5.15], [3.869, 5.554, 8.116], [7.559, 6.566, 6.731], [9.79, 1.602, 1.397], [0.438, 3.629, 6.627], [5.256, 0.298, 6.435], [9.357, 9.22, 0.973], [5.63, 2.396, 4.146], [5.427, 1.762, 1.231], [9.456, 4.392, 1.894], [6.436, 4.304, 8.609], [1.408, 9.515, 9.577], [0.226, 0.695, 7.078], [4.146, 8.56, 4.379], [1.65, 5.323, 2.618], [7.814, 7.641, 9.554], [2.506, 6.083, 5.606]], "Y": [[3.473, 1.83, 8.937], [7.843, 2.832, 6.203], [4.883, 8.858, 9.138], [0.265, 6.394, 8.033], [7.719, 0.825, 9.134], [8.925, 6.896, 3.748], [5.257, 5.336, 4.328]]}}, "structure_relaxed_by_dft": {"cubic_cell_side_angstrom": 10.422, "positions_angstrom": {"Al": [[2.206, 2.51, 1.227], [5.234, 7.489, 1.509], [2.467, 6.842, 10.392], [6.624, 4.82, 1.169], [0.162, 3.295, 9.666]], "O": [[3.942, 0.917, 7.118], [7.172, 7.615, 7.992], [0.601, 10.395, 8.49], [6.475, 7.784, 0.114], [3.933, 7.697, 0.365], [9.076, 1.085, 7.159], [4.776, 4.212, 8.558], [1.255, 5.015, 6.307], [2.618, 9.131, 4.348], [1.817, 6.446, 1.505], [6.865, 5.144, 9.883], [10.268, 4.063, 8.118], [10.203, 4.461, 0.464], [8.885, 8.064, 1.908], [0.909, 1.474, 1.701], [5.878, 0.757, 0.045], [1.685, 7.453, 6.187], [3.601, 5.214, 6.521], [4.983, 9.454, 5.463], [7.006, 5.047, 7.211], [9.171, 2.841, 2.257], [6.822, 3.503, 4.347], [0.704, 10.038, 5.964], [6.198, 10.29, 7.72], [1.552, 7.92, 9.253], [9.129, 6.763, 9.484], [4.345, 3.318, 4.23], [2.526, 5.572, 9.08], [5.517, 5.847, 2.098], [9.147, 6.626, 6.503], [6.968, 6.665, 5.197], [9.502, 1.953, 10.178], [6.015, 1.434, 5.495], [8.447, 9.202, 9.916], [1.09, 2.131, 6.911], [4.557, 6.945, 8.17], [2.212, 3.93, 2.143], [4.918, 8.383, 2.992], [8.894, 0.272, 1.601], [6.991, 2.812, 8.342], [2.928, 10.115, 9.603], [10.417, 5.218, 2.969], [9.696, 3.49, 5.545], [0.098, 8.156, 4.235], [2.323, 5.644, 4.049], [1.815, 2.729, 9.88], [6.175, 3.168, 1.08], [3.831, 1.932, 0.933], [5.656, 1.371, 2.849], [3.965, 7.048, 5.057], [8.093, 5.223, 2.068], [0.465, 9.447, 0.502]], "Si": [[1.251, 8.739, 5.145], [3.845, 5.531, 8.109], [7.557, 6.576, 6.723], [9.78, 1.611, 1.38], [0.436, 3.637, 6.612], [5.251, 0.294, 6.446], [9.332, 9.247, 0.963], [5.626, 2.382, 4.142], [5.427, 1.765, 1.267], [9.465, 4.396, 1.88], [6.441, 4.314, 8.6], [1.41, 9.518, 9.594], [0.242, 0.701, 7.073], [4.144, 8.542, 4.402], [1.637, 5.319, 2.618], [7.818, 7.648, 9.545], [2.498, 6.088, 5.604]], "Y": [[3.575, 1.77, 9.03], [7.846, 2.825, 6.184], [4.889, 8.781, 9.093], [0.264, 6.397, 8.03], [7.721, 0.847, 9.119], [8.936, 6.921, 3.737], [5.236, 5.301, 4.304]]}}, "run_times": ["a learned potential's quench at 7 K/ps in LAMMPS, 4 melts to a run, 4 runs (398 to 403 atoms): 4,200 to 4,607 s each on 4 vCPUs (AMD EPYC).", "a learned potential's quench of 6 small cells in LAMMPS (81 atoms): 206 s on 4 vCPUs (AMD EPYC).", "r²SCAN relaxation, 6 runs (79 to 81 atoms): 22 to 106 s each on 16 vCPUs (AMD EPYC, Intel Xeon).", "r²SCAN single point, 6 runs (79 to 81 atoms): 7 to 28 s each on 16 vCPUs (AMD EPYC, Intel Xeon).", "HSE06 single point, 6 runs (79 to 81 atoms): 11 to 51 s each on 16 vCPUs (AMD EPYC, Intel Xeon)."]}